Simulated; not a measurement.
{"series": "Thermal ALD on δ-Ni₂Si(100) with SiH4 and then H2", "what_changes": "the metal's precursor", "about": "These values are gathered from the members' own records, and the series may have further members that aren't given here. A pair of members is compared in the methods that have both. The methods disagree on it if two put it in opposite orders, each by more than any stated margin, and it's otherwise too close to tell if one is within that margin. Signs are counted likewise. A percentage is null where the mean size is within the margin. Agreement between methods doesn't show that they're right.", "quantities": [{"quantity": "the lowest temperature at which the precursor by itself goes on depositing its metal, or a carbide, nitride, oxide or phosphide of it, in K", "methods_and_checks": ["Our own mean-field simulations of thermal ALD on one face of the film, every 25 °C from 50 to 650 °C, with rate constants from plane-wave DFT: rev-vdW-DF2's structures and vibrations, and each functional's single points. Doses are 10 Pa of the precursor for 2 s and 100 Pa of each co-reactant for 10 s. optB88-vdW is close kin to rev-vdW-DF2, and RPBE has no dispersion, which can give a molecule a false barrier to landing. The model has only the film's own surface and buries free carbon only where a quantity says so, so it can miss the decomposition that ends a real window. It assumes that by-products never return, so that an uphill cycle can run, that a dose of Si or B limits itself, and that just one layer of a compound film can react in a cycle, and mixes freely. It also assumes that H and a co-reactant's own species don't crowd the precursor's, though in DFT's layers they do. Many windows rest on that, so a note gives rev-vdW-DF2's value with shared crowding where it differs. Each cycle has its own list of steps, whose choice can change a carbon-bearing precursor's growth hundreds of times, and decide whether there is any. A full layer can jam, since a step's products need their whole size in it, which can give a false lack of growth. Growth can be very sensitive to those sizes: making one residue 7% smaller cut one cycle's a hundredfold, and giving fragments that differ only in H their own sizes, in place of one, moved some onsets by over 200 K, in several functionals alike. Growth counts as the film's where it's near its composition, the precursor doesn't go on depositing with its residues, and no one foreign solid stays favoured, with over one atom a nm² of its foreign elements on the face, through all the doses (in unlimited growth, the precursor's) of the last cycle, or of most of the last ones where they swing. One usually is after some dose, so a real film may be impure. Growth doesn't count as self-limited where a longer dose of the precursor, or of a co-reactant with Al or Zn, was found to raise the deposit steeply, to several layers. All four functionals put every checked deposition from a halide, a carbonyl or RuO4 too far uphill, by about half of its enthalpy's mean size, so a lack of growth, or etching, may be false even where they agree. This model missed our pass mark against published processes (70% of each outcome right, and temperatures within 50 K, better than guessing their median and 75% in order). So did an earlier version, whose cases guided its changes. It ran at its own doses, on flat faces, and is fitted to no case, but wasn't built blind to any. Growth counted, self-limited or not, at any temperature that the paper tried, unless one foreign solid stayed favoured. The figures are rev-vdW-DF2's. Its new cases are too few for a pass. Of 6 processes that grew the metal, it grew it in 3, but all of those are just old cases with one more dose. In 6 that grew an oxide or a nitride, it grew no metal, but nothing else either. For 7 precursors, its temperatures of decomposition were a mean 219 K from the published ones (42% of the absolute temperature; +162 K with its sign), or 120 K (23%; +40 K) if their carbon can become graphite, against 85 K for guessing their median. Many of the published ones are only upper bounds, and one is disputed. On the old cases, which are no test of the changes, it grew the metal in 19 of the 24 that did (RPBE in 4, and rev-vdW-DF2 in 2 if every adsorbate crowds every other), and wrongly in 3 of the 11 that didn't. It was off by 78 K (16%; +58 K) in 18 lowest reported temperatures of growth, against 47 K for guessing, and by 267 K (50%; +255 K) in 8 of decomposition, or 126 K (24%; +37 K) with graphite, against 86 K. Temperatures outside 50 to 650 °C count as those ends, and without graphite 9 of the 15 precursors didn't decompose below 650 °C. Most of the processes that grew the metal burn the ligands of Ru, Rh or Ir, and none confirms the model's growth from a chloride, or of a silicide or an aluminide. The model also missed our pass mark on published processes for Co, Cu, Ni, Pt, W and four nitrides, with no silicide or aluminide among them. They were listed beforehand, but the model was then changed after runs on closely related cycles, and a few weren't calculated. In rev-vdW-DF2 it grew the metal in 13 of 15 that did (7 if every adsorbate crowds every other, and 4 in RPBE), though two of those were only a Cu precursor's own decomposition. The count stayed at 13 until more of nitrogen's steps were added, which made it 14, but that came after these results had been seen, so the gain is no test. It grew the metal in just 2 of 12 more that had been set aside as poorer tests. It grew a conducting nitride in 2 of 10 that did, and only from 450 °C. Of 28 that gave an oxide, another nitride or nothing, it wrongly grew the conductor in 11 (4 with that crowding), and nothing in 14. With O₂ or O₃ as the only co-reactant, all 12 processes of Co, Cu, Ni and W really gave oxides, but it gave the metal in 7. It was off by a mean 122 K (23% of the absolute temperature; +89 K with its sign) in 11 lowest reported temperatures of growth, most of all on the nitrides, against 79 K for guessing their median. In 11 temperatures of decomposition, many only bounds and none on Cu or Ni, it was off by 264 K (51%; +264 K), or 135 K (26%; +84 K) with graphite, against 66 K. Those figures count as 650 °C the 2 that didn't grow below that, and the 7 that didn't decompose (1 with graphite)."], "members": [{"member": "Ni(CH2CHCH2)2", "note": "With shared crowding, 323 K. Any metal from the precursor by itself grows at this compound face's rates, though it would soon cover the face, so such growth may be false. As the precursor lands, a ligand already lets go of much of its hold on the metal, so its binding includes that, and its first barriers aren't those of the whole molecule. Whether a search finds such a form is partly chance, and can make similar precursors' binding differ by over 2 eV. The precursor's carbon has no sink in the model's main runs, so any that stays shuts the face, and limits the growth by assumption. A lack of deposition by the precursor alone, or a window's upper end, is therefore no sign that it's stable. In the other limit, if its carbon can also become graphite with no barrier, which may be too easy, the precursor alone first goes on depositing at 125 °C in rev-vdW-DF2. Only bare C atoms and chains become graphite, so any other fragments can jam the face, and delay that by over 100 K.", "rev-vdW-DF2": 398.0, "r²SCAN+rVV10": 423.0, "optB88-vdW": 398.0, "RPBE": 373.0}, {"member": "Ni(CH2CHCH2)Cp", "note": "No temperature can be given in rev-vdW-DF2, optB88-vdW and RPBE. With shared crowding, 673 K. Any metal from the precursor by itself grows at this compound face's rates, though it would soon cover the face, so such growth may be false. As the precursor lands, a ligand already lets go of much of its hold on the metal, so its binding includes that, and its first barriers aren't those of the whole molecule. Whether a search finds such a form is partly chance, and can make similar precursors' binding differ by over 2 eV. The precursor's carbon has no sink in the model's main runs, so any that stays shuts the face, and limits the growth by assumption. A lack of deposition by the precursor alone, or a window's upper end, is therefore no sign that it's stable. In the other limit, if its carbon can also become graphite with no barrier, which may be too easy, the precursor alone first goes on depositing at 475 °C in rev-vdW-DF2. Only bare C atoms and chains become graphite, so any other fragments can jam the face, and delay that by over 100 K.", "r²SCAN+rVV10": 873.0}, {"member": "Ni(CO)4", "note": "Perhaps lower in rev-vdW-DF2, r²SCAN+rVV10, optB88-vdW and RPBE. Any metal from the precursor by itself grows at this compound face's rates, though it would soon cover the face, so such growth may be false. The precursor's carbon has no sink in the model's main runs, so any that stays shuts the face, and limits the growth by assumption. A lack of deposition by the precursor alone, or a window's upper end, is therefore no sign that it's stable. In the other limit, if its carbon can also become graphite with no barrier, which may be too easy, the precursor alone first goes on depositing at 50 °C in rev-vdW-DF2. Only bare C atoms and chains become graphite, so any other fragments can jam the face, and delay that by over 100 K.", "rev-vdW-DF2": 323.0, "r²SCAN+rVV10": 323.0, "optB88-vdW": 323.0, "RPBE": 323.0}, {"member": "Ni(EtCp)2", "note": "No temperature can be given in r²SCAN+rVV10 and RPBE. Any metal from the precursor by itself grows at this compound face's rates, though it would soon cover the face, so such growth may be false. At 600 to 625 °C in rev-vdW-DF2 the deposit rises in step with the precursor's dose, though the precursor alone deposits almost nothing. That run has only the shared steps, and may crowd the precursor's own O, N or Si differently, so either result may be false. The precursor's carbon has no sink in the model's main runs, so any that stays shuts the face, and limits the growth by assumption. A lack of deposition by the precursor alone, or a window's upper end, is therefore no sign that it's stable. In the other limit, if its carbon can also become graphite with no barrier, which may be too easy, the precursor alone first goes on depositing at 225 °C in rev-vdW-DF2. Only bare C atoms and chains become graphite, so any other fragments can jam the face, and delay that by over 100 K.", "rev-vdW-DF2": 498.0, "optB88-vdW": 498.0}, {"member": "Ni(Me-amd)2", "note": "Perhaps lower in rev-vdW-DF2, r²SCAN+rVV10, optB88-vdW and RPBE. Any metal from the precursor by itself grows at this compound face's rates, though it would soon cover the face, so such growth may be false. As the precursor lands, a ligand already lets go of much of its hold on the metal, so its binding includes that, and its first barriers aren't those of the whole molecule. Whether a search finds such a form is partly chance, and can make similar precursors' binding differ by over 2 eV. The precursor's carbon has no sink in the model's main runs, so any that stays shuts the face, and limits the growth by assumption. A lack of deposition by the precursor alone, or a window's upper end, is therefore no sign that it's stable. In the other limit, if its carbon can also become graphite with no barrier, which may be too easy, the precursor alone first goes on depositing at 50 °C in rev-vdW-DF2. Only bare C atoms and chains become graphite, so any other fragments can jam the face, and delay that by over 100 K. In rev-vdW-DF2 the equations couldn't be integrated at some temperatures up to 400 °C, which count as giving no growth.", "rev-vdW-DF2": 323.0, "r²SCAN+rVV10": 323.0, "optB88-vdW": 323.0, "RPBE": 323.0}, {"member": "Ni(PF3)4", "note": "None up to 923 K in RPBE. Perhaps lower in r²SCAN+rVV10. Any metal from the precursor by itself grows at this compound face's rates, though it would soon cover the face, so such growth may be false.", "rev-vdW-DF2": 348.0, "r²SCAN+rVV10": 323.0, "optB88-vdW": 348.0}, {"member": "Ni(dmap)2", "note": "No temperature can be given in RPBE. With shared crowding, 323 K. Any metal from the precursor by itself grows at this compound face's rates, though it would soon cover the face, so such growth may be false. The precursor's carbon has no sink in the model's main runs, so any that stays shuts the face, and limits the growth by assumption. A lack of deposition by the precursor alone, or a window's upper end, is therefore no sign that it's stable. In the other limit, if its carbon can also become graphite with no barrier, which may be too easy, the precursor alone first goes on depositing at 425 °C in rev-vdW-DF2. Only bare C atoms and chains become graphite, so any other fragments can jam the face, and delay that by over 100 K.", "rev-vdW-DF2": 698.0, "r²SCAN+rVV10": 748.0, "optB88-vdW": 723.0}, {"member": "Ni(iPr-amd)2", "note": "No temperature can be given in RPBE. Perhaps lower in optB88-vdW. With shared crowding, 323 K. Any metal from the precursor by itself grows at this compound face's rates, though it would soon cover the face, so such growth may be false. The precursor's carbon has no sink in the model's main runs, so any that stays shuts the face, and limits the growth by assumption. A lack of deposition by the precursor alone, or a window's upper end, is therefore no sign that it's stable. In the other limit, if its carbon can also become graphite with no barrier, which may be too easy, the precursor alone first goes on depositing at 200 °C in rev-vdW-DF2. Only bare C atoms and chains become graphite, so any other fragments can jam the face, and delay that by over 100 K.", "rev-vdW-DF2": 473.0, "r²SCAN+rVV10": 548.0, "optB88-vdW": 323.0}, {"member": "Ni(iPr-dad)2", "note": "No temperature can be given in RPBE. With shared crowding, 523 K. Any metal from the precursor by itself grows at this compound face's rates, though it would soon cover the face, so such growth may be false. At 250 to 275 °C in optB88-vdW the deposit rises in step with the precursor's dose, though the precursor alone deposits almost nothing. That run has only the shared steps, and may crowd the precursor's own O, N or Si differently, so either result may be false. The precursor's carbon has no sink in the model's main runs, so any that stays shuts the face, and limits the growth by assumption. A lack of deposition by the precursor alone, or a window's upper end, is therefore no sign that it's stable. In the other limit, if its carbon can also become graphite with no barrier, which may be too easy, the precursor alone first goes on depositing at 225 °C in rev-vdW-DF2. Only bare C atoms and chains become graphite, so any other fragments can jam the face, and delay that by over 100 K.", "rev-vdW-DF2": 498.0, "r²SCAN+rVV10": 548.0, "optB88-vdW": 473.0}, {"member": "Ni(tmeda)Cl2", "note": "With shared crowding, 673 K. Any metal from the precursor by itself grows at this compound face's rates, though it would soon cover the face, so such growth may be false. The precursor's carbon has no sink in the model's main runs, so any that stays shuts the face, and limits the growth by assumption. A lack of deposition by the precursor alone, or a window's upper end, is therefore no sign that it's stable. In the other limit, if its carbon can also become graphite with no barrier, which may be too easy, the precursor alone first goes on depositing at 350 °C in rev-vdW-DF2. Only bare C atoms and chains become graphite, so any other fragments can jam the face, and delay that by over 100 K. NiCl2 leaves as fast as its vapour pressure in the model allows at 350 to 375 °C in r²SCAN+rVV10. That rate is an upper bound, and the pressure can be several powers of ten off, so any etching, onset or end of growth there is unsure. Each functional takes free Ni(tmeda)Cl2 at its own lowest spin, with 0 unpaired electrons in rev-vdW-DF2, but 2 in r²SCAN+rVV10 and 2 in RPBE. On the face they all began from rev-vdW-DF2's spin, so one that favours another may bind it too weakly, by up to several tenths of an eV.", "rev-vdW-DF2": 623.0, "r²SCAN+rVV10": 723.0, "optB88-vdW": 673.0, "RPBE": 848.0}, {"member": "NiCl2", "note": "For this halide the functionals may err downhill. rev-vdW-DF2's enthalpy of NiCl2(g) → Ni(s) + Cl2(g) at 25 °C is 0.29 eV, 63% under CCSD(T)'s 0.78 (which uses the metal's measured sublimation), and optB88-vdW's is near it. So their growth, above all by the precursor alone, may be false or begin too cold. Any metal from the precursor by itself grows at this compound face's rates, though it would soon cover the face, so such growth may be false. In rev-vdW-DF2 NiCl2's dose is over 10,000 times its vapour pressure at 50 to 275 °C, so it would probably just condense there. The model doesn't let it, so any growth there may be false.", "rev-vdW-DF2": 448.0, "r²SCAN+rVV10": 923.0, "optB88-vdW": 498.0, "RPBE": 898.0}, {"member": "NiCp(NO)", "note": "No temperature can be given in rev-vdW-DF2, r²SCAN+rVV10, optB88-vdW and RPBE. With shared crowding, 798 K. As the precursor lands, a ligand already lets go of much of its hold on the metal, so its binding includes that, and its first barriers aren't those of the whole molecule. Whether a search finds such a form is partly chance, and can make similar precursors' binding differ by over 2 eV. The precursor's carbon has no sink in the model's main runs, so any that stays shuts the face, and limits the growth by assumption. A lack of deposition by the precursor alone, or a window's upper end, is therefore no sign that it's stable. In the other limit, if its carbon can also become graphite with no barrier, which may be too easy, the precursor alone first goes on depositing at 475 °C in rev-vdW-DF2. Only bare C atoms and chains become graphite, so any other fragments can jam the face, and delay that by over 100 K."}, {"member": "NiCp2", "note": "No temperature can be given in rev-vdW-DF2, r²SCAN+rVV10, optB88-vdW and RPBE. With shared crowding, 798 K. The precursor's carbon has no sink in the model's main runs, so any that stays shuts the face, and limits the growth by assumption. A lack of deposition by the precursor alone, or a window's upper end, is therefore no sign that it's stable. In the other limit, if its carbon can also become graphite with no barrier, which may be too easy, the precursor alone first goes on depositing at 450 °C in rev-vdW-DF2. Only bare C atoms and chains become graphite, so any other fragments can jam the face, and delay that by over 100 K."}], "agreement": {"margin": 25.0, "all methods but RPBE": {"on_each_member's_sign": {"agree": 10, "disagree": 0}, "on_each_pair's_order": {"agree": 29, "disagree": 4, "too_close_to_tell": 12}}, "all methods": {"on_each_member's_sign": {"agree": 10, "disagree": 0}, "on_each_pair's_order": {"agree": 29, "disagree": 4, "too_close_to_tell": 12}}, "r²SCAN+rVV10 against rev-vdW-DF2": {"on_each_member's_sign": {"agree": 9, "disagree": 0}, "on_each_pair's_order": {"agree": 27, "disagree": 3, "too_close_to_tell": 6}, "mean_difference": 83.3, "mean_absolute_difference_as_percent_of_the_mean_size": 19.4, "mean_absolute_difference_in_changes_between_members_as_percent_of_their_mean_size": 89.2}, "optB88-vdW against rev-vdW-DF2": {"on_each_member's_sign": {"agree": 10, "disagree": 0}, "on_each_pair's_order": {"agree": 32, "disagree": 1, "too_close_to_tell": 12}, "mean_difference": -5.0, "mean_absolute_difference_as_percent_of_the_mean_size": 6.5, "mean_absolute_difference_in_changes_between_members_as_percent_of_their_mean_size": 37.4}, "RPBE against rev-vdW-DF2": {"on_each_member's_sign": {"agree": 5, "disagree": 0}, "on_each_pair's_order": {"agree": 8, "disagree": 1, "too_close_to_tell": 1}, "mean_difference": 130.0, "mean_absolute_difference_as_percent_of_the_mean_size": 33.1, "mean_absolute_difference_in_changes_between_members_as_percent_of_their_mean_size": 162.1}}}, {"quantity": "the lowest temperature at which one dose of the precursor by itself leaves a C atom a nm² in broken ligands, in K", "methods_and_checks": ["Our own mean-field simulations of thermal ALD on one face of the film, every 25 °C from 50 to 650 °C, with rate constants from plane-wave DFT: rev-vdW-DF2's structures and vibrations, and each functional's single points. Doses are 10 Pa of the precursor for 2 s and 100 Pa of each co-reactant for 10 s. optB88-vdW is close kin to rev-vdW-DF2, and RPBE has no dispersion, which can give a molecule a false barrier to landing. The model has only the film's own surface and buries free carbon only where a quantity says so, so it can miss the decomposition that ends a real window. It assumes that by-products never return, so that an uphill cycle can run, that a dose of Si or B limits itself, and that just one layer of a compound film can react in a cycle, and mixes freely. It also assumes that H and a co-reactant's own species don't crowd the precursor's, though in DFT's layers they do. Many windows rest on that, so a note gives rev-vdW-DF2's value with shared crowding where it differs. Each cycle has its own list of steps, whose choice can change a carbon-bearing precursor's growth hundreds of times, and decide whether there is any. A full layer can jam, since a step's products need their whole size in it, which can give a false lack of growth. Growth can be very sensitive to those sizes: making one residue 7% smaller cut one cycle's a hundredfold, and giving fragments that differ only in H their own sizes, in place of one, moved some onsets by over 200 K, in several functionals alike. Growth counts as the film's where it's near its composition, the precursor doesn't go on depositing with its residues, and no one foreign solid stays favoured, with over one atom a nm² of its foreign elements on the face, through all the doses (in unlimited growth, the precursor's) of the last cycle, or of most of the last ones where they swing. One usually is after some dose, so a real film may be impure. Growth doesn't count as self-limited where a longer dose of the precursor, or of a co-reactant with Al or Zn, was found to raise the deposit steeply, to several layers. All four functionals put every checked deposition from a halide, a carbonyl or RuO4 too far uphill, by about half of its enthalpy's mean size, so a lack of growth, or etching, may be false even where they agree. This model missed our pass mark against published processes (70% of each outcome right, and temperatures within 50 K, better than guessing their median and 75% in order). So did an earlier version, whose cases guided its changes. It ran at its own doses, on flat faces, and is fitted to no case, but wasn't built blind to any. Growth counted, self-limited or not, at any temperature that the paper tried, unless one foreign solid stayed favoured. The figures are rev-vdW-DF2's. Its new cases are too few for a pass. Of 6 processes that grew the metal, it grew it in 3, but all of those are just old cases with one more dose. In 6 that grew an oxide or a nitride, it grew no metal, but nothing else either. For 7 precursors, its temperatures of decomposition were a mean 219 K from the published ones (42% of the absolute temperature; +162 K with its sign), or 120 K (23%; +40 K) if their carbon can become graphite, against 85 K for guessing their median. Many of the published ones are only upper bounds, and one is disputed. On the old cases, which are no test of the changes, it grew the metal in 19 of the 24 that did (RPBE in 4, and rev-vdW-DF2 in 2 if every adsorbate crowds every other), and wrongly in 3 of the 11 that didn't. It was off by 78 K (16%; +58 K) in 18 lowest reported temperatures of growth, against 47 K for guessing, and by 267 K (50%; +255 K) in 8 of decomposition, or 126 K (24%; +37 K) with graphite, against 86 K. Temperatures outside 50 to 650 °C count as those ends, and without graphite 9 of the 15 precursors didn't decompose below 650 °C. Most of the processes that grew the metal burn the ligands of Ru, Rh or Ir, and none confirms the model's growth from a chloride, or of a silicide or an aluminide. The model also missed our pass mark on published processes for Co, Cu, Ni, Pt, W and four nitrides, with no silicide or aluminide among them. They were listed beforehand, but the model was then changed after runs on closely related cycles, and a few weren't calculated. In rev-vdW-DF2 it grew the metal in 13 of 15 that did (7 if every adsorbate crowds every other, and 4 in RPBE), though two of those were only a Cu precursor's own decomposition. The count stayed at 13 until more of nitrogen's steps were added, which made it 14, but that came after these results had been seen, so the gain is no test. It grew the metal in just 2 of 12 more that had been set aside as poorer tests. It grew a conducting nitride in 2 of 10 that did, and only from 450 °C. Of 28 that gave an oxide, another nitride or nothing, it wrongly grew the conductor in 11 (4 with that crowding), and nothing in 14. With O₂ or O₃ as the only co-reactant, all 12 processes of Co, Cu, Ni and W really gave oxides, but it gave the metal in 7. It was off by a mean 122 K (23% of the absolute temperature; +89 K with its sign) in 11 lowest reported temperatures of growth, most of all on the nitrides, against 79 K for guessing their median. In 11 temperatures of decomposition, many only bounds and none on Cu or Ni, it was off by 264 K (51%; +264 K), or 135 K (26%; +84 K) with graphite, against 66 K. Those figures count as 650 °C the 2 that didn't grow below that, and the 7 that didn't decompose (1 with graphite)."], "members": [{"member": "Ni(CH2CHCH2)2", "note": "Perhaps lower in rev-vdW-DF2, r²SCAN+rVV10, optB88-vdW and RPBE. Any metal from the precursor by itself grows at this compound face's rates, though it would soon cover the face, so such growth may be false. As the precursor lands, a ligand already lets go of much of its hold on the metal, so its binding includes that, and its first barriers aren't those of the whole molecule. Whether a search finds such a form is partly chance, and can make similar precursors' binding differ by over 2 eV. The precursor's carbon has no sink in the model's main runs, so any that stays shuts the face, and limits the growth by assumption. A lack of deposition by the precursor alone, or a window's upper end, is therefore no sign that it's stable. In the other limit, if its carbon can also become graphite with no barrier, which may be too easy, the precursor alone first goes on depositing at 125 °C in rev-vdW-DF2. Only bare C atoms and chains become graphite, so any other fragments can jam the face, and delay that by over 100 K.", "rev-vdW-DF2": 323.0, "r²SCAN+rVV10": 323.0, "optB88-vdW": 323.0, "RPBE": 323.0}, {"member": "Ni(CH2CHCH2)Cp", "note": "Perhaps lower in rev-vdW-DF2, r²SCAN+rVV10, optB88-vdW and RPBE. Any metal from the precursor by itself grows at this compound face's rates, though it would soon cover the face, so such growth may be false. As the precursor lands, a ligand already lets go of much of its hold on the metal, so its binding includes that, and its first barriers aren't those of the whole molecule. Whether a search finds such a form is partly chance, and can make similar precursors' binding differ by over 2 eV. The precursor's carbon has no sink in the model's main runs, so any that stays shuts the face, and limits the growth by assumption. A lack of deposition by the precursor alone, or a window's upper end, is therefore no sign that it's stable. In the other limit, if its carbon can also become graphite with no barrier, which may be too easy, the precursor alone first goes on depositing at 475 °C in rev-vdW-DF2. Only bare C atoms and chains become graphite, so any other fragments can jam the face, and delay that by over 100 K.", "rev-vdW-DF2": 323.0, "r²SCAN+rVV10": 323.0, "optB88-vdW": 323.0, "RPBE": 323.0}, {"member": "Ni(CO)4", "note": "None up to 923 K in rev-vdW-DF2, r²SCAN+rVV10, optB88-vdW and RPBE. Any metal from the precursor by itself grows at this compound face's rates, though it would soon cover the face, so such growth may be false. The precursor's carbon has no sink in the model's main runs, so any that stays shuts the face, and limits the growth by assumption. A lack of deposition by the precursor alone, or a window's upper end, is therefore no sign that it's stable. In the other limit, if its carbon can also become graphite with no barrier, which may be too easy, the precursor alone first goes on depositing at 50 °C in rev-vdW-DF2. Only bare C atoms and chains become graphite, so any other fragments can jam the face, and delay that by over 100 K."}, {"member": "Ni(EtCp)2", "note": "None up to 923 K in RPBE. Perhaps lower in rev-vdW-DF2, r²SCAN+rVV10 and optB88-vdW. Any metal from the precursor by itself grows at this compound face's rates, though it would soon cover the face, so such growth may be false. At 600 to 625 °C in rev-vdW-DF2 the deposit rises in step with the precursor's dose, though the precursor alone deposits almost nothing. That run has only the shared steps, and may crowd the precursor's own O, N or Si differently, so either result may be false. The precursor's carbon has no sink in the model's main runs, so any that stays shuts the face, and limits the growth by assumption. A lack of deposition by the precursor alone, or a window's upper end, is therefore no sign that it's stable. In the other limit, if its carbon can also become graphite with no barrier, which may be too easy, the precursor alone first goes on depositing at 225 °C in rev-vdW-DF2. Only bare C atoms and chains become graphite, so any other fragments can jam the face, and delay that by over 100 K.", "rev-vdW-DF2": 323.0, "r²SCAN+rVV10": 323.0, "optB88-vdW": 323.0}, {"member": "Ni(Me-amd)2", "note": "Perhaps lower in rev-vdW-DF2, r²SCAN+rVV10, optB88-vdW and RPBE. Any metal from the precursor by itself grows at this compound face's rates, though it would soon cover the face, so such growth may be false. As the precursor lands, a ligand already lets go of much of its hold on the metal, so its binding includes that, and its first barriers aren't those of the whole molecule. Whether a search finds such a form is partly chance, and can make similar precursors' binding differ by over 2 eV. The precursor's carbon has no sink in the model's main runs, so any that stays shuts the face, and limits the growth by assumption. A lack of deposition by the precursor alone, or a window's upper end, is therefore no sign that it's stable. In the other limit, if its carbon can also become graphite with no barrier, which may be too easy, the precursor alone first goes on depositing at 50 °C in rev-vdW-DF2. Only bare C atoms and chains become graphite, so any other fragments can jam the face, and delay that by over 100 K. In rev-vdW-DF2 the equations couldn't be integrated at some temperatures up to 400 °C, which count as giving no growth.", "rev-vdW-DF2": 323.0, "r²SCAN+rVV10": 323.0, "optB88-vdW": 323.0, "RPBE": 323.0}, {"member": "Ni(dmap)2", "note": "None up to 923 K in RPBE. Perhaps lower in rev-vdW-DF2, r²SCAN+rVV10 and optB88-vdW. With shared crowding, 373 K. Any metal from the precursor by itself grows at this compound face's rates, though it would soon cover the face, so such growth may be false. The precursor's carbon has no sink in the model's main runs, so any that stays shuts the face, and limits the growth by assumption. A lack of deposition by the precursor alone, or a window's upper end, is therefore no sign that it's stable. In the other limit, if its carbon can also become graphite with no barrier, which may be too easy, the precursor alone first goes on depositing at 425 °C in rev-vdW-DF2. Only bare C atoms and chains become graphite, so any other fragments can jam the face, and delay that by over 100 K.", "rev-vdW-DF2": 323.0, "r²SCAN+rVV10": 323.0, "optB88-vdW": 323.0}, {"member": "Ni(iPr-amd)2", "note": "None up to 923 K in RPBE. Perhaps lower in rev-vdW-DF2, r²SCAN+rVV10 and optB88-vdW. Any metal from the precursor by itself grows at this compound face's rates, though it would soon cover the face, so such growth may be false. The precursor's carbon has no sink in the model's main runs, so any that stays shuts the face, and limits the growth by assumption. A lack of deposition by the precursor alone, or a window's upper end, is therefore no sign that it's stable. In the other limit, if its carbon can also become graphite with no barrier, which may be too easy, the precursor alone first goes on depositing at 200 °C in rev-vdW-DF2. Only bare C atoms and chains become graphite, so any other fragments can jam the face, and delay that by over 100 K.", "rev-vdW-DF2": 323.0, "r²SCAN+rVV10": 323.0, "optB88-vdW": 323.0}, {"member": "Ni(iPr-dad)2", "note": "None up to 923 K in RPBE. Perhaps lower in rev-vdW-DF2. Any metal from the precursor by itself grows at this compound face's rates, though it would soon cover the face, so such growth may be false. At 250 to 275 °C in optB88-vdW the deposit rises in step with the precursor's dose, though the precursor alone deposits almost nothing. That run has only the shared steps, and may crowd the precursor's own O, N or Si differently, so either result may be false. The precursor's carbon has no sink in the model's main runs, so any that stays shuts the face, and limits the growth by assumption. A lack of deposition by the precursor alone, or a window's upper end, is therefore no sign that it's stable. In the other limit, if its carbon can also become graphite with no barrier, which may be too easy, the precursor alone first goes on depositing at 225 °C in rev-vdW-DF2. Only bare C atoms and chains become graphite, so any other fragments can jam the face, and delay that by over 100 K.", "rev-vdW-DF2": 323.0, "r²SCAN+rVV10": 348.0, "optB88-vdW": 348.0}, {"member": "Ni(tmeda)Cl2", "note": "None up to 923 K in RPBE. With shared crowding, 698 K. Any metal from the precursor by itself grows at this compound face's rates, though it would soon cover the face, so such growth may be false. The precursor's carbon has no sink in the model's main runs, so any that stays shuts the face, and limits the growth by assumption. A lack of deposition by the precursor alone, or a window's upper end, is therefore no sign that it's stable. In the other limit, if its carbon can also become graphite with no barrier, which may be too easy, the precursor alone first goes on depositing at 350 °C in rev-vdW-DF2. Only bare C atoms and chains become graphite, so any other fragments can jam the face, and delay that by over 100 K. NiCl2 leaves as fast as its vapour pressure in the model allows at 350 to 375 °C in r²SCAN+rVV10. That rate is an upper bound, and the pressure can be several powers of ten off, so any etching, onset or end of growth there is unsure. Each functional takes free Ni(tmeda)Cl2 at its own lowest spin, with 0 unpaired electrons in rev-vdW-DF2, but 2 in r²SCAN+rVV10 and 2 in RPBE. On the face they all began from rev-vdW-DF2's spin, so one that favours another may bind it too weakly, by up to several tenths of an eV.", "rev-vdW-DF2": 598.0, "r²SCAN+rVV10": 598.0, "optB88-vdW": 648.0}, {"member": "NiCp(NO)", "note": "With shared crowding, 473 K. As the precursor lands, a ligand already lets go of much of its hold on the metal, so its binding includes that, and its first barriers aren't those of the whole molecule. Whether a search finds such a form is partly chance, and can make similar precursors' binding differ by over 2 eV. The precursor's carbon has no sink in the model's main runs, so any that stays shuts the face, and limits the growth by assumption. A lack of deposition by the precursor alone, or a window's upper end, is therefore no sign that it's stable. In the other limit, if its carbon can also become graphite with no barrier, which may be too easy, the precursor alone first goes on depositing at 475 °C in rev-vdW-DF2. Only bare C atoms and chains become graphite, so any other fragments can jam the face, and delay that by over 100 K.", "rev-vdW-DF2": 398.0, "r²SCAN+rVV10": 423.0, "optB88-vdW": 373.0, "RPBE": 373.0}, {"member": "NiCp2", "note": "None up to 923 K in RPBE. Perhaps lower in rev-vdW-DF2, r²SCAN+rVV10 and optB88-vdW. With shared crowding, 373 K. The precursor's carbon has no sink in the model's main runs, so any that stays shuts the face, and limits the growth by assumption. A lack of deposition by the precursor alone, or a window's upper end, is therefore no sign that it's stable. In the other limit, if its carbon can also become graphite with no barrier, which may be too easy, the precursor alone first goes on depositing at 450 °C in rev-vdW-DF2. Only bare C atoms and chains become graphite, so any other fragments can jam the face, and delay that by over 100 K.", "rev-vdW-DF2": 323.0, "r²SCAN+rVV10": 323.0, "optB88-vdW": 323.0}], "agreement": {"margin": 25.0, "all methods but RPBE": {"on_each_member's_sign": {"agree": 10, "disagree": 0}, "on_each_pair's_order": {"agree": 16, "disagree": 0, "too_close_to_tell": 29}}, "all methods": {"on_each_member's_sign": {"agree": 10, "disagree": 0}, "on_each_pair's_order": {"agree": 16, "disagree": 0, "too_close_to_tell": 29}}, "r²SCAN+rVV10 against rev-vdW-DF2": {"on_each_member's_sign": {"agree": 10, "disagree": 0}, "on_each_pair's_order": {"agree": 17, "disagree": 0, "too_close_to_tell": 28}, "mean_difference": 5.0, "mean_absolute_difference_as_percent_of_the_mean_size": 1.4, "mean_absolute_difference_in_changes_between_members_as_percent_of_their_mean_size": 13.3}, "optB88-vdW against rev-vdW-DF2": {"on_each_member's_sign": {"agree": 10, "disagree": 0}, "on_each_pair's_order": {"agree": 16, "disagree": 0, "too_close_to_tell": 29}, "mean_difference": 5.0, "mean_absolute_difference_as_percent_of_the_mean_size": 2.8, "mean_absolute_difference_in_changes_between_members_as_percent_of_their_mean_size": 28.3}, "RPBE against rev-vdW-DF2": {"on_each_member's_sign": {"agree": 4, "disagree": 0}, "on_each_pair's_order": {"agree": 3, "disagree": 0, "too_close_to_tell": 3}, "mean_difference": -6.25, "mean_absolute_difference_as_percent_of_the_mean_size": 1.8, "mean_absolute_difference_in_changes_between_members_as_percent_of_their_mean_size": 33.3}}}, {"quantity": "the lowest temperature at which the precursor by itself goes on depositing if its carbon can also become graphite with no barrier, in K", "methods_and_checks": ["Our own mean-field simulations of thermal ALD on one face of the film, every 25 °C from 50 to 650 °C, with rate constants from plane-wave DFT: rev-vdW-DF2's structures and vibrations, and each functional's single points. Doses are 10 Pa of the precursor for 2 s and 100 Pa of each co-reactant for 10 s. optB88-vdW is close kin to rev-vdW-DF2, and RPBE has no dispersion, which can give a molecule a false barrier to landing. The model has only the film's own surface and buries free carbon only where a quantity says so, so it can miss the decomposition that ends a real window. It assumes that by-products never return, so that an uphill cycle can run, that a dose of Si or B limits itself, and that just one layer of a compound film can react in a cycle, and mixes freely. It also assumes that H and a co-reactant's own species don't crowd the precursor's, though in DFT's layers they do. Many windows rest on that, so a note gives rev-vdW-DF2's value with shared crowding where it differs. Each cycle has its own list of steps, whose choice can change a carbon-bearing precursor's growth hundreds of times, and decide whether there is any. A full layer can jam, since a step's products need their whole size in it, which can give a false lack of growth. Growth can be very sensitive to those sizes: making one residue 7% smaller cut one cycle's a hundredfold, and giving fragments that differ only in H their own sizes, in place of one, moved some onsets by over 200 K, in several functionals alike. Growth counts as the film's where it's near its composition, the precursor doesn't go on depositing with its residues, and no one foreign solid stays favoured, with over one atom a nm² of its foreign elements on the face, through all the doses (in unlimited growth, the precursor's) of the last cycle, or of most of the last ones where they swing. One usually is after some dose, so a real film may be impure. Growth doesn't count as self-limited where a longer dose of the precursor, or of a co-reactant with Al or Zn, was found to raise the deposit steeply, to several layers. All four functionals put every checked deposition from a halide, a carbonyl or RuO4 too far uphill, by about half of its enthalpy's mean size, so a lack of growth, or etching, may be false even where they agree. This model missed our pass mark against published processes (70% of each outcome right, and temperatures within 50 K, better than guessing their median and 75% in order). So did an earlier version, whose cases guided its changes. It ran at its own doses, on flat faces, and is fitted to no case, but wasn't built blind to any. Growth counted, self-limited or not, at any temperature that the paper tried, unless one foreign solid stayed favoured. The figures are rev-vdW-DF2's. Its new cases are too few for a pass. Of 6 processes that grew the metal, it grew it in 3, but all of those are just old cases with one more dose. In 6 that grew an oxide or a nitride, it grew no metal, but nothing else either. For 7 precursors, its temperatures of decomposition were a mean 219 K from the published ones (42% of the absolute temperature; +162 K with its sign), or 120 K (23%; +40 K) if their carbon can become graphite, against 85 K for guessing their median. Many of the published ones are only upper bounds, and one is disputed. On the old cases, which are no test of the changes, it grew the metal in 19 of the 24 that did (RPBE in 4, and rev-vdW-DF2 in 2 if every adsorbate crowds every other), and wrongly in 3 of the 11 that didn't. It was off by 78 K (16%; +58 K) in 18 lowest reported temperatures of growth, against 47 K for guessing, and by 267 K (50%; +255 K) in 8 of decomposition, or 126 K (24%; +37 K) with graphite, against 86 K. Temperatures outside 50 to 650 °C count as those ends, and without graphite 9 of the 15 precursors didn't decompose below 650 °C. Most of the processes that grew the metal burn the ligands of Ru, Rh or Ir, and none confirms the model's growth from a chloride, or of a silicide or an aluminide. The model also missed our pass mark on published processes for Co, Cu, Ni, Pt, W and four nitrides, with no silicide or aluminide among them. They were listed beforehand, but the model was then changed after runs on closely related cycles, and a few weren't calculated. In rev-vdW-DF2 it grew the metal in 13 of 15 that did (7 if every adsorbate crowds every other, and 4 in RPBE), though two of those were only a Cu precursor's own decomposition. The count stayed at 13 until more of nitrogen's steps were added, which made it 14, but that came after these results had been seen, so the gain is no test. It grew the metal in just 2 of 12 more that had been set aside as poorer tests. It grew a conducting nitride in 2 of 10 that did, and only from 450 °C. Of 28 that gave an oxide, another nitride or nothing, it wrongly grew the conductor in 11 (4 with that crowding), and nothing in 14. With O₂ or O₃ as the only co-reactant, all 12 processes of Co, Cu, Ni and W really gave oxides, but it gave the metal in 7. It was off by a mean 122 K (23% of the absolute temperature; +89 K with its sign) in 11 lowest reported temperatures of growth, most of all on the nitrides, against 79 K for guessing their median. In 11 temperatures of decomposition, many only bounds and none on Cu or Ni, it was off by 264 K (51%; +264 K), or 135 K (26%; +84 K) with graphite, against 66 K. Those figures count as 650 °C the 2 that didn't grow below that, and the 7 that didn't decompose (1 with graphite)."], "members": [{"member": "Ni(CH2CHCH2)2", "note": "With shared crowding, 323 K. Any metal from the precursor by itself grows at this compound face's rates, though it would soon cover the face, so such growth may be false. As the precursor lands, a ligand already lets go of much of its hold on the metal, so its binding includes that, and its first barriers aren't those of the whole molecule. Whether a search finds such a form is partly chance, and can make similar precursors' binding differ by over 2 eV. The precursor's carbon has no sink in the model's main runs, so any that stays shuts the face, and limits the growth by assumption. A lack of deposition by the precursor alone, or a window's upper end, is therefore no sign that it's stable. In the other limit, if its carbon can also become graphite with no barrier, which may be too easy, the precursor alone first goes on depositing at 125 °C in rev-vdW-DF2. Only bare C atoms and chains become graphite, so any other fragments can jam the face, and delay that by over 100 K.", "rev-vdW-DF2": 398.0, "r²SCAN+rVV10": 423.0, "optB88-vdW": 398.0, "RPBE": 373.0}, {"member": "Ni(CH2CHCH2)Cp", "note": "With shared crowding, 673 K. Any metal from the precursor by itself grows at this compound face's rates, though it would soon cover the face, so such growth may be false. As the precursor lands, a ligand already lets go of much of its hold on the metal, so its binding includes that, and its first barriers aren't those of the whole molecule. Whether a search finds such a form is partly chance, and can make similar precursors' binding differ by over 2 eV. The precursor's carbon has no sink in the model's main runs, so any that stays shuts the face, and limits the growth by assumption. A lack of deposition by the precursor alone, or a window's upper end, is therefore no sign that it's stable. In the other limit, if its carbon can also become graphite with no barrier, which may be too easy, the precursor alone first goes on depositing at 475 °C in rev-vdW-DF2. Only bare C atoms and chains become graphite, so any other fragments can jam the face, and delay that by over 100 K.", "rev-vdW-DF2": 748.0, "r²SCAN+rVV10": 773.0, "optB88-vdW": 748.0, "RPBE": 748.0}, {"member": "Ni(CO)4", "note": "Perhaps lower in rev-vdW-DF2, r²SCAN+rVV10, optB88-vdW and RPBE. Any metal from the precursor by itself grows at this compound face's rates, though it would soon cover the face, so such growth may be false. The precursor's carbon has no sink in the model's main runs, so any that stays shuts the face, and limits the growth by assumption. A lack of deposition by the precursor alone, or a window's upper end, is therefore no sign that it's stable. In the other limit, if its carbon can also become graphite with no barrier, which may be too easy, the precursor alone first goes on depositing at 50 °C in rev-vdW-DF2. Only bare C atoms and chains become graphite, so any other fragments can jam the face, and delay that by over 100 K.", "rev-vdW-DF2": 323.0, "r²SCAN+rVV10": 323.0, "optB88-vdW": 323.0, "RPBE": 323.0}, {"member": "Ni(EtCp)2", "note": "No temperature can be given in RPBE. Any metal from the precursor by itself grows at this compound face's rates, though it would soon cover the face, so such growth may be false. At 600 to 625 °C in rev-vdW-DF2 the deposit rises in step with the precursor's dose, though the precursor alone deposits almost nothing. That run has only the shared steps, and may crowd the precursor's own O, N or Si differently, so either result may be false. The precursor's carbon has no sink in the model's main runs, so any that stays shuts the face, and limits the growth by assumption. A lack of deposition by the precursor alone, or a window's upper end, is therefore no sign that it's stable. In the other limit, if its carbon can also become graphite with no barrier, which may be too easy, the precursor alone first goes on depositing at 225 °C in rev-vdW-DF2. Only bare C atoms and chains become graphite, so any other fragments can jam the face, and delay that by over 100 K.", "rev-vdW-DF2": 498.0, "r²SCAN+rVV10": 748.0, "optB88-vdW": 498.0}, {"member": "Ni(Me-amd)2", "note": "Perhaps lower in rev-vdW-DF2, r²SCAN+rVV10, optB88-vdW and RPBE. Any metal from the precursor by itself grows at this compound face's rates, though it would soon cover the face, so such growth may be false. As the precursor lands, a ligand already lets go of much of its hold on the metal, so its binding includes that, and its first barriers aren't those of the whole molecule. Whether a search finds such a form is partly chance, and can make similar precursors' binding differ by over 2 eV. The precursor's carbon has no sink in the model's main runs, so any that stays shuts the face, and limits the growth by assumption. A lack of deposition by the precursor alone, or a window's upper end, is therefore no sign that it's stable. In the other limit, if its carbon can also become graphite with no barrier, which may be too easy, the precursor alone first goes on depositing at 50 °C in rev-vdW-DF2. Only bare C atoms and chains become graphite, so any other fragments can jam the face, and delay that by over 100 K. In rev-vdW-DF2 the equations couldn't be integrated at some temperatures up to 400 °C, which count as giving no growth.", "rev-vdW-DF2": 323.0, "r²SCAN+rVV10": 323.0, "optB88-vdW": 323.0, "RPBE": 323.0}, {"member": "Ni(dmap)2", "note": "With shared crowding, 323 K. Any metal from the precursor by itself grows at this compound face's rates, though it would soon cover the face, so such growth may be false. The precursor's carbon has no sink in the model's main runs, so any that stays shuts the face, and limits the growth by assumption. A lack of deposition by the precursor alone, or a window's upper end, is therefore no sign that it's stable. In the other limit, if its carbon can also become graphite with no barrier, which may be too easy, the precursor alone first goes on depositing at 425 °C in rev-vdW-DF2. Only bare C atoms and chains become graphite, so any other fragments can jam the face, and delay that by over 100 K.", "rev-vdW-DF2": 698.0, "r²SCAN+rVV10": 748.0, "optB88-vdW": 698.0, "RPBE": 923.0}, {"member": "Ni(iPr-amd)2", "note": "No temperature can be given in RPBE. Perhaps lower in optB88-vdW. With shared crowding, 323 K. Any metal from the precursor by itself grows at this compound face's rates, though it would soon cover the face, so such growth may be false. The precursor's carbon has no sink in the model's main runs, so any that stays shuts the face, and limits the growth by assumption. A lack of deposition by the precursor alone, or a window's upper end, is therefore no sign that it's stable. In the other limit, if its carbon can also become graphite with no barrier, which may be too easy, the precursor alone first goes on depositing at 200 °C in rev-vdW-DF2. Only bare C atoms and chains become graphite, so any other fragments can jam the face, and delay that by over 100 K.", "rev-vdW-DF2": 473.0, "r²SCAN+rVV10": 548.0, "optB88-vdW": 323.0}, {"member": "Ni(iPr-dad)2", "note": "No temperature can be given in RPBE. Any metal from the precursor by itself grows at this compound face's rates, though it would soon cover the face, so such growth may be false. At 250 to 275 °C in optB88-vdW the deposit rises in step with the precursor's dose, though the precursor alone deposits almost nothing. That run has only the shared steps, and may crowd the precursor's own O, N or Si differently, so either result may be false. The precursor's carbon has no sink in the model's main runs, so any that stays shuts the face, and limits the growth by assumption. A lack of deposition by the precursor alone, or a window's upper end, is therefore no sign that it's stable. In the other limit, if its carbon can also become graphite with no barrier, which may be too easy, the precursor alone first goes on depositing at 225 °C in rev-vdW-DF2. Only bare C atoms and chains become graphite, so any other fragments can jam the face, and delay that by over 100 K.", "rev-vdW-DF2": 498.0, "r²SCAN+rVV10": 523.0, "optB88-vdW": 473.0}, {"member": "Ni(tmeda)Cl2", "note": "With shared crowding, 673 K. Any metal from the precursor by itself grows at this compound face's rates, though it would soon cover the face, so such growth may be false. The precursor's carbon has no sink in the model's main runs, so any that stays shuts the face, and limits the growth by assumption. A lack of deposition by the precursor alone, or a window's upper end, is therefore no sign that it's stable. In the other limit, if its carbon can also become graphite with no barrier, which may be too easy, the precursor alone first goes on depositing at 350 °C in rev-vdW-DF2. Only bare C atoms and chains become graphite, so any other fragments can jam the face, and delay that by over 100 K. NiCl2 leaves as fast as its vapour pressure in the model allows at 350 to 375 °C in r²SCAN+rVV10. That rate is an upper bound, and the pressure can be several powers of ten off, so any etching, onset or end of growth there is unsure. Each functional takes free Ni(tmeda)Cl2 at its own lowest spin, with 0 unpaired electrons in rev-vdW-DF2, but 2 in r²SCAN+rVV10 and 2 in RPBE. On the face they all began from rev-vdW-DF2's spin, so one that favours another may bind it too weakly, by up to several tenths of an eV.", "rev-vdW-DF2": 623.0, "r²SCAN+rVV10": 723.0, "optB88-vdW": 673.0, "RPBE": 848.0}, {"member": "NiCp(NO)", "note": "With shared crowding, 723 K. As the precursor lands, a ligand already lets go of much of its hold on the metal, so its binding includes that, and its first barriers aren't those of the whole molecule. Whether a search finds such a form is partly chance, and can make similar precursors' binding differ by over 2 eV. The precursor's carbon has no sink in the model's main runs, so any that stays shuts the face, and limits the growth by assumption. A lack of deposition by the precursor alone, or a window's upper end, is therefore no sign that it's stable. In the other limit, if its carbon can also become graphite with no barrier, which may be too easy, the precursor alone first goes on depositing at 475 °C in rev-vdW-DF2. Only bare C atoms and chains become graphite, so any other fragments can jam the face, and delay that by over 100 K.", "rev-vdW-DF2": 748.0, "r²SCAN+rVV10": 748.0, "optB88-vdW": 748.0, "RPBE": 698.0}, {"member": "NiCp2", "note": "No temperature can be given in RPBE. With shared crowding, 748 K. The precursor's carbon has no sink in the model's main runs, so any that stays shuts the face, and limits the growth by assumption. A lack of deposition by the precursor alone, or a window's upper end, is therefore no sign that it's stable. In the other limit, if its carbon can also become graphite with no barrier, which may be too easy, the precursor alone first goes on depositing at 450 °C in rev-vdW-DF2. Only bare C atoms and chains become graphite, so any other fragments can jam the face, and delay that by over 100 K.", "rev-vdW-DF2": 723.0, "r²SCAN+rVV10": 748.0, "optB88-vdW": 723.0}], "agreement": {"margin": 25.0, "all methods but RPBE": {"on_each_member's_sign": {"agree": 11, "disagree": 0}, "on_each_pair's_order": {"agree": 34, "disagree": 1, "too_close_to_tell": 20}}, "all methods": {"on_each_member's_sign": {"agree": 11, "disagree": 0}, "on_each_pair's_order": {"agree": 33, "disagree": 5, "too_close_to_tell": 17}}, "r²SCAN+rVV10 against rev-vdW-DF2": {"on_each_member's_sign": {"agree": 11, "disagree": 0}, "on_each_pair's_order": {"agree": 37, "disagree": 0, "too_close_to_tell": 18}, "mean_difference": 52.3, "mean_absolute_difference_as_percent_of_the_mean_size": 9.5, "mean_absolute_difference_in_changes_between_members_as_percent_of_their_mean_size": 35.8}, "optB88-vdW against rev-vdW-DF2": {"on_each_member's_sign": {"agree": 11, "disagree": 0}, "on_each_pair's_order": {"agree": 43, "disagree": 1, "too_close_to_tell": 11}, "mean_difference": -11.4, "mean_absolute_difference_as_percent_of_the_mean_size": 3.7, "mean_absolute_difference_in_changes_between_members_as_percent_of_their_mean_size": 20.5}, "RPBE against rev-vdW-DF2": {"on_each_member's_sign": {"agree": 7, "disagree": 0}, "on_each_pair's_order": {"agree": 15, "disagree": 4, "too_close_to_tell": 2}, "mean_difference": 53.6, "mean_absolute_difference_as_percent_of_the_mean_size": 13.6, "mean_absolute_difference_in_changes_between_members_as_percent_of_their_mean_size": 54.6}}}, {"quantity": "the width of the film's window of self-limited growth up to 400 °C, in K (25 for each temperature in it)", "methods_and_checks": ["Our own mean-field simulations of thermal ALD on one face of the film, every 25 °C from 50 to 650 °C, with rate constants from plane-wave DFT: rev-vdW-DF2's structures and vibrations, and each functional's single points. Doses are 10 Pa of the precursor for 2 s and 100 Pa of each co-reactant for 10 s. optB88-vdW is close kin to rev-vdW-DF2, and RPBE has no dispersion, which can give a molecule a false barrier to landing. The model has only the film's own surface and buries free carbon only where a quantity says so, so it can miss the decomposition that ends a real window. It assumes that by-products never return, so that an uphill cycle can run, that a dose of Si or B limits itself, and that just one layer of a compound film can react in a cycle, and mixes freely. It also assumes that H and a co-reactant's own species don't crowd the precursor's, though in DFT's layers they do. Many windows rest on that, so a note gives rev-vdW-DF2's value with shared crowding where it differs. Each cycle has its own list of steps, whose choice can change a carbon-bearing precursor's growth hundreds of times, and decide whether there is any. A full layer can jam, since a step's products need their whole size in it, which can give a false lack of growth. Growth can be very sensitive to those sizes: making one residue 7% smaller cut one cycle's a hundredfold, and giving fragments that differ only in H their own sizes, in place of one, moved some onsets by over 200 K, in several functionals alike. Growth counts as the film's where it's near its composition, the precursor doesn't go on depositing with its residues, and no one foreign solid stays favoured, with over one atom a nm² of its foreign elements on the face, through all the doses (in unlimited growth, the precursor's) of the last cycle, or of most of the last ones where they swing. One usually is after some dose, so a real film may be impure. Growth doesn't count as self-limited where a longer dose of the precursor, or of a co-reactant with Al or Zn, was found to raise the deposit steeply, to several layers. All four functionals put every checked deposition from a halide, a carbonyl or RuO4 too far uphill, by about half of its enthalpy's mean size, so a lack of growth, or etching, may be false even where they agree. This model missed our pass mark against published processes (70% of each outcome right, and temperatures within 50 K, better than guessing their median and 75% in order). So did an earlier version, whose cases guided its changes. It ran at its own doses, on flat faces, and is fitted to no case, but wasn't built blind to any. Growth counted, self-limited or not, at any temperature that the paper tried, unless one foreign solid stayed favoured. The figures are rev-vdW-DF2's. Its new cases are too few for a pass. Of 6 processes that grew the metal, it grew it in 3, but all of those are just old cases with one more dose. In 6 that grew an oxide or a nitride, it grew no metal, but nothing else either. For 7 precursors, its temperatures of decomposition were a mean 219 K from the published ones (42% of the absolute temperature; +162 K with its sign), or 120 K (23%; +40 K) if their carbon can become graphite, against 85 K for guessing their median. Many of the published ones are only upper bounds, and one is disputed. On the old cases, which are no test of the changes, it grew the metal in 19 of the 24 that did (RPBE in 4, and rev-vdW-DF2 in 2 if every adsorbate crowds every other), and wrongly in 3 of the 11 that didn't. It was off by 78 K (16%; +58 K) in 18 lowest reported temperatures of growth, against 47 K for guessing, and by 267 K (50%; +255 K) in 8 of decomposition, or 126 K (24%; +37 K) with graphite, against 86 K. Temperatures outside 50 to 650 °C count as those ends, and without graphite 9 of the 15 precursors didn't decompose below 650 °C. Most of the processes that grew the metal burn the ligands of Ru, Rh or Ir, and none confirms the model's growth from a chloride, or of a silicide or an aluminide. The model also missed our pass mark on published processes for Co, Cu, Ni, Pt, W and four nitrides, with no silicide or aluminide among them. They were listed beforehand, but the model was then changed after runs on closely related cycles, and a few weren't calculated. In rev-vdW-DF2 it grew the metal in 13 of 15 that did (7 if every adsorbate crowds every other, and 4 in RPBE), though two of those were only a Cu precursor's own decomposition. The count stayed at 13 until more of nitrogen's steps were added, which made it 14, but that came after these results had been seen, so the gain is no test. It grew the metal in just 2 of 12 more that had been set aside as poorer tests. It grew a conducting nitride in 2 of 10 that did, and only from 450 °C. Of 28 that gave an oxide, another nitride or nothing, it wrongly grew the conductor in 11 (4 with that crowding), and nothing in 14. With O₂ or O₃ as the only co-reactant, all 12 processes of Co, Cu, Ni and W really gave oxides, but it gave the metal in 7. It was off by a mean 122 K (23% of the absolute temperature; +89 K with its sign) in 11 lowest reported temperatures of growth, most of all on the nitrides, against 79 K for guessing their median. In 11 temperatures of decomposition, many only bounds and none on Cu or Ni, it was off by 264 K (51%; +264 K), or 135 K (26%; +84 K) with graphite, against 66 K. Those figures count as 650 °C the 2 that didn't grow below that, and the 7 that didn't decompose (1 with graphite)."], "members": [{"member": "Ni(CH2CHCH2)2", "note": "Any metal from the precursor by itself grows at this compound face's rates, though it would soon cover the face, so such growth may be false. As the precursor lands, a ligand already lets go of much of its hold on the metal, so its binding includes that, and its first barriers aren't those of the whole molecule. Whether a search finds such a form is partly chance, and can make similar precursors' binding differ by over 2 eV. The precursor's carbon has no sink in the model's main runs, so any that stays shuts the face, and limits the growth by assumption. A lack of deposition by the precursor alone, or a window's upper end, is therefore no sign that it's stable. In the other limit, if its carbon can also become graphite with no barrier, which may be too easy, the precursor alone first goes on depositing at 125 °C in rev-vdW-DF2. Only bare C atoms and chains become graphite, so any other fragments can jam the face, and delay that by over 100 K. Growth counts as self-limited at 175 °C in r²SCAN+rVV10; 200 °C in optB88-vdW, but may not be saturated, since at up to 100 K less the deposit rises steeply with a longer dose. In rev-vdW-DF2 at 175 to 300 °C a dose converts or removes nearly all of the main solid in the one layer within reach, so with a deeper reach it might go on. Near or below the simulated amounts of Si*, DFT's layers rebuild the face or react, so their saturation is unsure, and a real face may go on reacting.", "rev-vdW-DF2": 0.0, "r²SCAN+rVV10": 0.0, "optB88-vdW": 0.0, "RPBE": 0.0}, {"member": "Ni(CH2CHCH2)Cp", "note": "Any metal from the precursor by itself grows at this compound face's rates, though it would soon cover the face, so such growth may be false. As the precursor lands, a ligand already lets go of much of its hold on the metal, so its binding includes that, and its first barriers aren't those of the whole molecule. Whether a search finds such a form is partly chance, and can make similar precursors' binding differ by over 2 eV. The precursor's carbon has no sink in the model's main runs, so any that stays shuts the face, and limits the growth by assumption. A lack of deposition by the precursor alone, or a window's upper end, is therefore no sign that it's stable. In the other limit, if its carbon can also become graphite with no barrier, which may be too easy, the precursor alone first goes on depositing at 475 °C in rev-vdW-DF2. Only bare C atoms and chains become graphite, so any other fragments can jam the face, and delay that by over 100 K. Near or below the simulated amounts of Si*, DFT's layers rebuild the face or react, so their saturation is unsure, and a real face may go on reacting.", "rev-vdW-DF2": 0.0, "r²SCAN+rVV10": 0.0, "optB88-vdW": 0.0, "RPBE": 0.0}, {"member": "Ni(CO)4", "note": "Any metal from the precursor by itself grows at this compound face's rates, though it would soon cover the face, so such growth may be false. The precursor's carbon has no sink in the model's main runs, so any that stays shuts the face, and limits the growth by assumption. A lack of deposition by the precursor alone, or a window's upper end, is therefore no sign that it's stable. In the other limit, if its carbon can also become graphite with no barrier, which may be too easy, the precursor alone first goes on depositing at 50 °C in rev-vdW-DF2. Only bare C atoms and chains become graphite, so any other fragments can jam the face, and delay that by over 100 K. Near or below the simulated amounts of Si*, DFT's layers rebuild the face or react, so their saturation is unsure, and a real face may go on reacting.", "rev-vdW-DF2": 0.0, "r²SCAN+rVV10": 0.0, "optB88-vdW": 0.0, "RPBE": 0.0}, {"member": "Ni(EtCp)2", "note": "Any metal from the precursor by itself grows at this compound face's rates, though it would soon cover the face, so such growth may be false. At 600 to 625 °C in rev-vdW-DF2 the deposit rises in step with the precursor's dose, though the precursor alone deposits almost nothing. That run has only the shared steps, and may crowd the precursor's own O, N or Si differently, so either result may be false. The precursor's carbon has no sink in the model's main runs, so any that stays shuts the face, and limits the growth by assumption. A lack of deposition by the precursor alone, or a window's upper end, is therefore no sign that it's stable. In the other limit, if its carbon can also become graphite with no barrier, which may be too easy, the precursor alone first goes on depositing at 225 °C in rev-vdW-DF2. Only bare C atoms and chains become graphite, so any other fragments can jam the face, and delay that by over 100 K. Growth counts as self-limited at 425 and 575 °C in rev-vdW-DF2, though it's unlimited at a lower temperature. Only thresholds tell the two apart, so it may still rise in step with the dose. In rev-vdW-DF2 at 375 to 400 °C a dose converts or removes nearly all of the main solid in the one layer within reach, so with a deeper reach it might go on. Near or below the simulated amounts of Si*, DFT's layers rebuild the face or react, so their saturation is unsure, and a real face may go on reacting.", "rev-vdW-DF2": 0.0, "r²SCAN+rVV10": 0.0, "optB88-vdW": 0.0, "RPBE": 0.0}, {"member": "Ni(Me-amd)2", "note": "Any metal from the precursor by itself grows at this compound face's rates, though it would soon cover the face, so such growth may be false. As the precursor lands, a ligand already lets go of much of its hold on the metal, so its binding includes that, and its first barriers aren't those of the whole molecule. Whether a search finds such a form is partly chance, and can make similar precursors' binding differ by over 2 eV. The precursor's carbon has no sink in the model's main runs, so any that stays shuts the face, and limits the growth by assumption. A lack of deposition by the precursor alone, or a window's upper end, is therefore no sign that it's stable. In the other limit, if its carbon can also become graphite with no barrier, which may be too easy, the precursor alone first goes on depositing at 50 °C in rev-vdW-DF2. Only bare C atoms and chains become graphite, so any other fragments can jam the face, and delay that by over 100 K. In rev-vdW-DF2 the equations couldn't be integrated at some temperatures up to 400 °C, which count as giving no growth. In rev-vdW-DF2 at 125 to 150 °C a dose converts or removes nearly all of the main solid in the one layer within reach, so with a deeper reach it might go on. Near or below the simulated amounts of Si*, DFT's layers rebuild the face or react, so their saturation is unsure, and a real face may go on reacting.", "rev-vdW-DF2": 0.0, "r²SCAN+rVV10": 0.0, "optB88-vdW": 0.0, "RPBE": 0.0}, {"member": "Ni(PF3)4", "note": "Any metal from the precursor by itself grows at this compound face's rates, though it would soon cover the face, so such growth may be false. Growth counts as self-limited at 125 °C in optB88-vdW, though it's unlimited at a lower temperature. Only thresholds tell the two apart, so it may still rise in step with the dose. Near or below the simulated amounts of Si*, DFT's layers rebuild the face or react, so their saturation is unsure, and a real face may go on reacting.", "rev-vdW-DF2": 0.0, "r²SCAN+rVV10": 0.0, "optB88-vdW": 0.0, "RPBE": 0.0}, {"member": "Ni(dmap)2", "note": "Any metal from the precursor by itself grows at this compound face's rates, though it would soon cover the face, so such growth may be false. The precursor's carbon has no sink in the model's main runs, so any that stays shuts the face, and limits the growth by assumption. A lack of deposition by the precursor alone, or a window's upper end, is therefore no sign that it's stable. In the other limit, if its carbon can also become graphite with no barrier, which may be too easy, the precursor alone first goes on depositing at 425 °C in rev-vdW-DF2. Only bare C atoms and chains become graphite, so any other fragments can jam the face, and delay that by over 100 K. In rev-vdW-DF2 at 275 to 350 °C a dose converts or removes nearly all of the main solid in the one layer within reach, so with a deeper reach it might go on. Near or below the simulated amounts of Si*, DFT's layers rebuild the face or react, so their saturation is unsure, and a real face may go on reacting.", "rev-vdW-DF2": 0.0, "r²SCAN+rVV10": 0.0, "optB88-vdW": 0.0, "RPBE": 0.0}, {"member": "Ni(iPr-amd)2", "note": "Any metal from the precursor by itself grows at this compound face's rates, though it would soon cover the face, so such growth may be false. The precursor's carbon has no sink in the model's main runs, so any that stays shuts the face, and limits the growth by assumption. A lack of deposition by the precursor alone, or a window's upper end, is therefore no sign that it's stable. In the other limit, if its carbon can also become graphite with no barrier, which may be too easy, the precursor alone first goes on depositing at 200 °C in rev-vdW-DF2. Only bare C atoms and chains become graphite, so any other fragments can jam the face, and delay that by over 100 K. In rev-vdW-DF2 at 75 to 275 °C a dose converts or removes nearly all of the main solid in the one layer within reach, so with a deeper reach it might go on. Near or below the simulated amounts of Si*, DFT's layers rebuild the face or react, so their saturation is unsure, and a real face may go on reacting.", "rev-vdW-DF2": 0.0, "r²SCAN+rVV10": 0.0, "optB88-vdW": 0.0, "RPBE": 0.0}, {"member": "Ni(iPr-dad)2", "note": "Any metal from the precursor by itself grows at this compound face's rates, though it would soon cover the face, so such growth may be false. At 250 to 275 °C in optB88-vdW the deposit rises in step with the precursor's dose, though the precursor alone deposits almost nothing. That run has only the shared steps, and may crowd the precursor's own O, N or Si differently, so either result may be false. The precursor's carbon has no sink in the model's main runs, so any that stays shuts the face, and limits the growth by assumption. A lack of deposition by the precursor alone, or a window's upper end, is therefore no sign that it's stable. In the other limit, if its carbon can also become graphite with no barrier, which may be too easy, the precursor alone first goes on depositing at 225 °C in rev-vdW-DF2. Only bare C atoms and chains become graphite, so any other fragments can jam the face, and delay that by over 100 K. Growth counts as self-limited at 325 to 650 °C in r²SCAN+rVV10, though it's unlimited at a lower temperature. Only thresholds tell the two apart, so it may still rise in step with the dose. Near or below the simulated amounts of Si*, DFT's layers rebuild the face or react, so their saturation is unsure, and a real face may go on reacting.", "rev-vdW-DF2": 0.0, "r²SCAN+rVV10": 0.0, "optB88-vdW": 0.0, "RPBE": 0.0}, {"member": "Ni(tmeda)Cl2", "note": "Any metal from the precursor by itself grows at this compound face's rates, though it would soon cover the face, so such growth may be false. The precursor's carbon has no sink in the model's main runs, so any that stays shuts the face, and limits the growth by assumption. A lack of deposition by the precursor alone, or a window's upper end, is therefore no sign that it's stable. In the other limit, if its carbon can also become graphite with no barrier, which may be too easy, the precursor alone first goes on depositing at 350 °C in rev-vdW-DF2. Only bare C atoms and chains become graphite, so any other fragments can jam the face, and delay that by over 100 K. NiCl2 leaves as fast as its vapour pressure in the model allows at 350 to 375 °C in r²SCAN+rVV10. That rate is an upper bound, and the pressure can be several powers of ten off, so any etching, onset or end of growth there is unsure. Each functional takes free Ni(tmeda)Cl2 at its own lowest spin, with 0 unpaired electrons in rev-vdW-DF2, but 2 in r²SCAN+rVV10 and 2 in RPBE. On the face they all began from rev-vdW-DF2's spin, so one that favours another may bind it too weakly, by up to several tenths of an eV. In rev-vdW-DF2 at 50 to 400 °C a dose converts or removes nearly all of the main solid in the one layer within reach, so with a deeper reach it might go on. Near or below the simulated amounts of Si*, DFT's layers rebuild the face or react, so their saturation is unsure, and a real face may go on reacting.", "rev-vdW-DF2": 0.0, "r²SCAN+rVV10": 0.0, "optB88-vdW": 0.0, "RPBE": 0.0}, {"member": "NiCl2", "note": "For this halide the functionals may err downhill. rev-vdW-DF2's enthalpy of NiCl2(g) → Ni(s) + Cl2(g) at 25 °C is 0.29 eV, 63% under CCSD(T)'s 0.78 (which uses the metal's measured sublimation), and optB88-vdW's is near it. So their growth, above all by the precursor alone, may be false or begin too cold. Any metal from the precursor by itself grows at this compound face's rates, though it would soon cover the face, so such growth may be false. In rev-vdW-DF2 NiCl2's dose is over 10,000 times its vapour pressure at 50 to 275 °C, so it would probably just condense there. The model doesn't let it, so any growth there may be false. Growth counts as self-limited at 450 to 650 °C in RPBE, though it's unlimited at a lower temperature. Only thresholds tell the two apart, so it may still rise in step with the dose. In rev-vdW-DF2 at 50 to 400 °C a dose converts or removes nearly all of the main solid in the one layer within reach, so with a deeper reach it might go on. Near or below the simulated amounts of Si*, DFT's layers rebuild the face or react, so their saturation is unsure, and a real face may go on reacting.", "rev-vdW-DF2": 0.0, "r²SCAN+rVV10": 0.0, "optB88-vdW": 0.0, "RPBE": 0.0}, {"member": "NiCp(NO)", "note": "As the precursor lands, a ligand already lets go of much of its hold on the metal, so its binding includes that, and its first barriers aren't those of the whole molecule. Whether a search finds such a form is partly chance, and can make similar precursors' binding differ by over 2 eV. The precursor's carbon has no sink in the model's main runs, so any that stays shuts the face, and limits the growth by assumption. A lack of deposition by the precursor alone, or a window's upper end, is therefore no sign that it's stable. In the other limit, if its carbon can also become graphite with no barrier, which may be too easy, the precursor alone first goes on depositing at 475 °C in rev-vdW-DF2. Only bare C atoms and chains become graphite, so any other fragments can jam the face, and delay that by over 100 K. Near or below the simulated amounts of Si*, DFT's layers rebuild the face or react, so their saturation is unsure, and a real face may go on reacting.", "rev-vdW-DF2": 0.0, "r²SCAN+rVV10": 0.0, "optB88-vdW": 0.0, "RPBE": 0.0}, {"member": "NiCp2", "note": "The precursor's carbon has no sink in the model's main runs, so any that stays shuts the face, and limits the growth by assumption. A lack of deposition by the precursor alone, or a window's upper end, is therefore no sign that it's stable. In the other limit, if its carbon can also become graphite with no barrier, which may be too easy, the precursor alone first goes on depositing at 450 °C in rev-vdW-DF2. Only bare C atoms and chains become graphite, so any other fragments can jam the face, and delay that by over 100 K. Near or below the simulated amounts of Si*, DFT's layers rebuild the face or react, so their saturation is unsure, and a real face may go on reacting.", "rev-vdW-DF2": 0.0, "r²SCAN+rVV10": 0.0, "optB88-vdW": 0.0, "RPBE": 0.0}], "agreement": {"margin": 25.0, "all methods but RPBE": {"on_each_member's_sign": {"agree": 0, "disagree": 0, "too_close_to_tell": 13}, "on_each_pair's_order": {"agree": 0, "disagree": 0, "too_close_to_tell": 78}}, "all methods": {"on_each_member's_sign": {"agree": 0, "disagree": 0, "too_close_to_tell": 13}, "on_each_pair's_order": {"agree": 0, "disagree": 0, "too_close_to_tell": 78}}, "r²SCAN+rVV10 against rev-vdW-DF2": {"on_each_member's_sign": {"agree": 0, "disagree": 0, "too_close_to_tell": 13}, "on_each_pair's_order": {"agree": 0, "disagree": 0, "too_close_to_tell": 78}, "mean_difference": 0.0, "mean_absolute_difference_as_percent_of_the_mean_size": null, "mean_absolute_difference_in_changes_between_members_as_percent_of_their_mean_size": null}, "optB88-vdW against rev-vdW-DF2": {"on_each_member's_sign": {"agree": 0, "disagree": 0, "too_close_to_tell": 13}, "on_each_pair's_order": {"agree": 0, "disagree": 0, "too_close_to_tell": 78}, "mean_difference": 0.0, "mean_absolute_difference_as_percent_of_the_mean_size": null, "mean_absolute_difference_in_changes_between_members_as_percent_of_their_mean_size": null}, "RPBE against rev-vdW-DF2": {"on_each_member's_sign": {"agree": 0, "disagree": 0, "too_close_to_tell": 13}, "on_each_pair's_order": {"agree": 0, "disagree": 0, "too_close_to_tell": 78}, "mean_difference": 0.0, "mean_absolute_difference_as_percent_of_the_mean_size": null, "mean_absolute_difference_in_changes_between_members_as_percent_of_their_mean_size": null}}}]}